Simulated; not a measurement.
{"formula": "Ba2PtGe", "space_group": "P2_1/m", "property": "orbital make-up of the electronic states", "method": {"name": "r²SCAN, with Löwdin's projections of the states", "program": "our DFT code", "known_error": "In our tests on 61 crystals, our DFT code and VASP agreed within 0.05 eV on a centre and 1 point on a share nine times in ten, but another choice of orbitals often changes a share by 10 to 60% of itself, and typically moves a centre by 0.1 eV, or by 0.3 for an early metal's d and 0.7 for a metal's p."}, "notes": ["Our DFT code projects the states on free atoms' orbitals, made orthogonal by Löwdin's method, and our own script averages over energy, so counts and shares are approximate.", "A shell's centre is the mean energy of the middle 80% of its filled states, over all its element's atoms, and its marks are the means around their 10% and 90% points. Its count includes its share of the bonds, so a formally empty shell has one too.", "Energies are from the Fermi level, and states are counted down to −12 eV, or −17 for Ba 5p, Ge 4s and Ge 4p. A shell may have gaps between its marks, so its centre is a mean and needn't be a level. Weight in a distant band can pull a mark far out, and the centre too.", "Densities of states are of both spins, and are converged to about 5%, except beside narrow peaks and in dips. Those at the Fermi level are averaged over about 0.1 eV, so beside a steep edge they take in its tail.", "The rest of the states lies in shells that aren't named, such as most elements' outer s, or in no orbital, as between the atoms. Most metals' empty p shells aren't projected on, so their neighbours' counts and shares take in part of that weight.", "The empty d shell of Ba is projected on for the shares, and not for the counts.", "The d shell of Ba is wide enough to take in part of the neighbours' states, so its weight at the Fermi level can be too high.", "These states are calculated without spin–orbit coupling, which would split Ba 5p and Pt 5d."], "values": {"filled_shells": {"Ba 5p": {"electrons_per_atom": 6.0, "centre_eV": -14.16, "lower_mark_eV": -14.5, "upper_mark_eV": -13.9}, "Pt 5d": {"electrons_per_atom": 9.3, "centre_eV": -3.04, "lower_mark_eV": -3.8, "upper_mark_eV": -2.0}, "Ge 4s": {"electrons_per_atom": 1.7, "centre_eV": -8.27, "lower_mark_eV": -9.0, "upper_mark_eV": -4.4}, "Ge 4p": {"electrons_per_atom": 3.8, "centre_eV": -2.01, "lower_mark_eV": -4.9, "upper_mark_eV": -0.5}}, "states_at_the_fermi_level_per_eV_per_atom": 0.21, "mean_states_per_eV_per_atom_in_ranges_from_the_fermi_level": {"−1.5 to 0 eV": 0.61, "−0.3 to 0 eV": 0.37, "0 to 0.3 eV": 0.42, "0 to 1.5 eV": 0.74}, "shares_at_the_fermi_level_percent": {"Ba 5d": 57, "Ge 4p": 20, "Pt 5d": 8, "Ge 4s": 2, "the rest": 13}, "states_at_the_fermi_level_per_eV_per_atom_of_its_element": {"Ba 5d": 0.24, "Pt 5d": 0.072, "Ge 4s": 0.013, "Ge 4p": 0.17}}, "structure": {"cell": {"a": 5.972, "b": 4.704, "c": 9.221, "beta": 100.87}, "sites": [["Ba", "2e", 0.2205, 0.25, 0.4365], ["Ba", "2e", 0.7244, 0.25, 0.9185], ["Pt", "2e", 0.1769, 0.25, 0.7748], ["Ge", "2e", 0.6894, 0.25, 0.2668]], "relaxed_in": "r²SCAN", "starting_structure": "a guess, made by putting other elements into a known structure and scaling its cell"}, "ground_state": {"method": "r²SCAN", "program": "our DFT code", "energy_above_hull_meV_per_atom": 46, "magnetic_order": "none"}, "notes_on_the_results": {"notes": ["Within 1.5 eV of the Fermi level the density of states, per eV and atom and averaged over about 0.1 eV, is highest (1.29) at the upper end of that range. Within 1.5 eV of the Fermi level it is lowest (0.18) at −0.05 eV."]}, "run_times": {"this_property": ["Our DFT code, r²SCAN single point with density of states, 2 runs (8 atoms, 192 k-points, 1,232-point k-mesh for the density of states): 31 to 55 s each on 16 vCPUs.", "Of these, the runs added for the analysis of the shells (methods run: r²SCAN) used 15 vCPU-minutes.", "Of these, the runs added for the analysis of the Fermi level (methods run: r²SCAN) used 8.3 vCPU-minutes.", "A calculation may also rest on runs that weren't added for it."]}}